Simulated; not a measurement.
{"series": "Wet etching by H₃O⁺ (hydrolysis), with no further water molecules: Si–NHSiH₃, with OH or F on the centre", "what_changes": "the number of F groups on the centre", "about": "These values are gathered from the members' own records, and the series may have further members that aren't given here. A pair of members is compared in the methods that have both. The methods disagree on it if two put it in opposite orders, each by more than any stated margin, and it's otherwise too close to tell if one is within that margin. Signs are counted likewise. A percentage is null where the mean size is within the margin. Agreement between methods doesn't show that they're right.", "quantities": [{"quantity": "the free-energy barrier at 25 °C, in kJ/mol, as the largest rise from the separate reactants, their complex or an intermediate", "methods_and_checks": ["Each cluster is a free molecule, whose name gives the bond that breaks after a dash, or as atoms 1 and 2 of its SMILES, and one step's rate isn't a film's etch rate. The functionals' values are def2-TZVPD single points by PySCF 2.15.1, in SMD water unless another continuum is named, on B3LYP-D4's structures, which a learned potential proposed, and with B3LYP-D4's vibrations. Any CCSD(T) is Psi4 1.11's DLPNO, with MP2's correction to the basis limit and ωB97M-V's solvation. The separate reactants are the cluster alone, and the etchant with its waters, each at 1 mol/L but for water, which is pure. Every method's barrier is along the path whose top is the lowest found by ωB97M-V, though it may start from a minimum beside that path, and every method's highest free energy is on that same path, which needn't be the lowest by the other methods. These calculations missed their check against measurements. ωB97M-V's barriers are 13 kJ/mol (17%) off on average for molecules in water, and order 49 of 53 clearly different pairs rightly, but its differences are about as far off as the measured ones are large. Against films' etch rates it's 27 kJ/mol (30%) off for Si, Ge and their compounds, and 44 (54%) too low for metals' oxides. It orders only 24 of 35 clear pairs of films rightly, and wrongly makes nitride faster than silica in dilute HF, and Ge slower than Si in H₂O₂.", "The continuum alone hydrates a small ion too weakly, so with few waters the separate reactants lie too high, by tens of kJ/mol where there are none, and the levels above them are too low. The barrier can still be much higher, with so little water to carry a proton or hydrate the group that leaves.", "Water's own path also runs in such a bath, so a barrier above water's doesn't mean that this etchant slows the step."], "members": [{"member": "Si(OH)₃–NHSiH₃", "note": "Associative.", "ωB97M-V": 52.8, "PBE0-D3(BJ)": 60.3, "r²SCAN-D4": 53.9, "LC-ωPBE-D3(BJ)": 59.1, "CCSD(T)": 57.0, "ωB97M-V in C-PCM": 57.8}, {"member": "SiF₃–NHSiH₃", "note": "Associative.", "ωB97M-V": 90.8, "PBE0-D3(BJ)": 91.7, "r²SCAN-D4": 89.7, "LC-ωPBE-D3(BJ)": 97.5, "CCSD(T)": 91.4, "ωB97M-V in C-PCM": 94.7}], "agreement": {"margin": 4.0, "all methods": {"on_each_member's_sign": {"agree": 2, "disagree": 0}, "on_each_pair's_order": {"agree": 1, "disagree": 0}}, "PBE0-D3(BJ) against ωB97M-V": {"on_each_member's_sign": {"agree": 2, "disagree": 0}, "on_each_pair's_order": {"agree": 1, "disagree": 0}, "mean_difference": 4.2, "mean_absolute_difference_as_percent_of_the_mean_size": 5.8, "mean_absolute_difference_in_changes_between_members_as_percent_of_their_mean_size": 17.4}, "r²SCAN-D4 against ωB97M-V": {"on_each_member's_sign": {"agree": 2, "disagree": 0}, "on_each_pair's_order": {"agree": 1, "disagree": 0}, "mean_difference": 0.0, "mean_absolute_difference_as_percent_of_the_mean_size": 1.5, "mean_absolute_difference_in_changes_between_members_as_percent_of_their_mean_size": 5.8}, "LC-ωPBE-D3(BJ) against ωB97M-V": {"on_each_member's_sign": {"agree": 2, "disagree": 0}, "on_each_pair's_order": {"agree": 1, "disagree": 0}, "mean_difference": 6.5, "mean_absolute_difference_as_percent_of_the_mean_size": 9.1, "mean_absolute_difference_in_changes_between_members_as_percent_of_their_mean_size": 1.1}, "CCSD(T) against ωB97M-V": {"on_each_member's_sign": {"agree": 2, "disagree": 0}, "on_each_pair's_order": {"agree": 1, "disagree": 0}, "mean_difference": 2.4, "mean_absolute_difference_as_percent_of_the_mean_size": 3.3, "mean_absolute_difference_in_changes_between_members_as_percent_of_their_mean_size": 9.5}, "ωB97M-V in C-PCM against ωB97M-V": {"on_each_member's_sign": {"agree": 2, "disagree": 0}, "on_each_pair's_order": {"agree": 1, "disagree": 0}, "mean_difference": 4.45, "mean_absolute_difference_as_percent_of_the_mean_size": 6.2, "mean_absolute_difference_in_changes_between_members_as_percent_of_their_mean_size": 2.9}}}, {"quantity": "the path's highest free energy above the separate reactants at 25 °C, in kJ/mol", "methods_and_checks": ["Each cluster is a free molecule, whose name gives the bond that breaks after a dash, or as atoms 1 and 2 of its SMILES, and one step's rate isn't a film's etch rate. The functionals' values are def2-TZVPD single points by PySCF 2.15.1, in SMD water unless another continuum is named, on B3LYP-D4's structures, which a learned potential proposed, and with B3LYP-D4's vibrations. Any CCSD(T) is Psi4 1.11's DLPNO, with MP2's correction to the basis limit and ωB97M-V's solvation. The separate reactants are the cluster alone, and the etchant with its waters, each at 1 mol/L but for water, which is pure. Every method's barrier is along the path whose top is the lowest found by ωB97M-V, though it may start from a minimum beside that path, and every method's highest free energy is on that same path, which needn't be the lowest by the other methods. These calculations missed their check against measurements. ωB97M-V's barriers are 13 kJ/mol (17%) off on average for molecules in water, and order 49 of 53 clearly different pairs rightly, but its differences are about as far off as the measured ones are large. Against films' etch rates it's 27 kJ/mol (30%) off for Si, Ge and their compounds, and 44 (54%) too low for metals' oxides. It orders only 24 of 35 clear pairs of films rightly, and wrongly makes nitride faster than silica in dilute HF, and Ge slower than Si in H₂O₂.", "The continuum alone hydrates a small ion too weakly, so with few waters the separate reactants lie too high, by tens of kJ/mol where there are none, and the levels above them are too low. The barrier can still be much higher, with so little water to carry a proton or hydrate the group that leaves.", "Water's own path also runs in such a bath, so a barrier above water's doesn't mean that this etchant slows the step."], "members": [{"member": "Si(OH)₃–NHSiH₃", "ωB97M-V": 22.7, "PBE0-D3(BJ)": 22.3, "r²SCAN-D4": 20.0, "LC-ωPBE-D3(BJ)": 24.2, "CCSD(T)": 27.4, "ωB97M-V in C-PCM": 4.5}, {"member": "SiF₃–NHSiH₃", "ωB97M-V": 76.7, "PBE0-D3(BJ)": 76.5, "r²SCAN-D4": 71.8, "LC-ωPBE-D3(BJ)": 80.6, "CCSD(T)": 79.1, "ωB97M-V in C-PCM": 63.3}], "agreement": {"margin": 4.0, "all methods": {"on_each_member's_sign": {"agree": 2, "disagree": 0}, "on_each_pair's_order": {"agree": 1, "disagree": 0}}, "PBE0-D3(BJ) against ωB97M-V": {"on_each_member's_sign": {"agree": 2, "disagree": 0}, "on_each_pair's_order": {"agree": 1, "disagree": 0}, "mean_difference": -0.3, "mean_absolute_difference_as_percent_of_the_mean_size": 0.6, "mean_absolute_difference_in_changes_between_members_as_percent_of_their_mean_size": 0.4}, "r²SCAN-D4 against ωB97M-V": {"on_each_member's_sign": {"agree": 2, "disagree": 0}, "on_each_pair's_order": {"agree": 1, "disagree": 0}, "mean_difference": -3.8, "mean_absolute_difference_as_percent_of_the_mean_size": 7.6, "mean_absolute_difference_in_changes_between_members_as_percent_of_their_mean_size": 4.1}, "LC-ωPBE-D3(BJ) against ωB97M-V": {"on_each_member's_sign": {"agree": 2, "disagree": 0}, "on_each_pair's_order": {"agree": 1, "disagree": 0}, "mean_difference": 2.7, "mean_absolute_difference_as_percent_of_the_mean_size": 5.4, "mean_absolute_difference_in_changes_between_members_as_percent_of_their_mean_size": 4.4}, "CCSD(T) against ωB97M-V": {"on_each_member's_sign": {"agree": 2, "disagree": 0}, "on_each_pair's_order": {"agree": 1, "disagree": 0}, "mean_difference": 3.55, "mean_absolute_difference_as_percent_of_the_mean_size": 7.1, "mean_absolute_difference_in_changes_between_members_as_percent_of_their_mean_size": 4.3}, "ωB97M-V in C-PCM against ωB97M-V": {"on_each_member's_sign": {"agree": 2, "disagree": 0}, "on_each_pair's_order": {"agree": 1, "disagree": 0}, "mean_difference": -15.8, "mean_absolute_difference_as_percent_of_the_mean_size": 31.8, "mean_absolute_difference_in_changes_between_members_as_percent_of_their_mean_size": 8.9}}}]}